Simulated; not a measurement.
{"title": "Mg dissolved in V₂AlC", "series": ["Guests in V₂AlC, between the sites", "Guests in V₂AlC, on the Al site", "Guests in V₂AlC, on the V site", "Mg in conducting carbides, between the sites", "Mg in conducting carbides, on a metal's site"], "method": "Plane-wave PAW DFT in our DFT code, in a neutral periodic cell of the ideal crystal, of fixed size, at 0 K, with no zero-point energy or spin–orbit coupling. The learned potential PET-OMat-S 1.0 proposed starting structures, and gives none of the values. r²SCAN relaxed them with quicker settings: a 2×2×2 k-mesh, a smearing of 0.2 eV, coarser grids, larger cores for a host's late metals, and plane waves that fade out around 390 eV. r²SCAN's energies are single points at those structures, on a 6×6×5 mesh (interpolated from a coarser one) with that cutoff at 390 eV and a search for lower electronic and magnetic states, and are extrapolated from a smearing of 0.1 eV to none. PBEsol, RPBE and optB86b-vdW gave single points on the coarse mesh, with spin only where r²SCAN has moments and with those structures stretched to each one's own lattice, and take r²SCAN's correction for the mesh.", "definitions": "A solution energy is that of putting one guest atom in the crystal, and is positive where that costs energy. The guest comes from hexagonal close-packed Mg. A removed host atom joins its own pure element (body-centred cubic V; face-centred cubic Al; diamond), so energies for different sites aren't for one equilibrium. A relaxation volume is by how much the defect would swell the crystal at a fixed shape (which the bulk modulus also assumes), from the cell's pressure. The strain energy is roughly what that swelling would take off the solution energy, and hasn't been taken off.", "known_errors": "These solution energies haven't been checked against measurements. In tests, a final mesh 1.6 times as dense moved 9 solution energies by 0.03 eV on average (0.9% of their size, and 0.06 eV at most). Cells of twice the size moved 15 solution energies by 0.05 eV on average (1.4% of their size, and 0.19 eV at most). VASP in our DFT code's place moved 9 solution energies by 0.01 eV on average (0.3% of their size, and 0.03 eV at most).", "host": {"name": "V₂AlC", "structure": "layered MAX phase", "space_group": "P6_3/mmc (194)", "r²SCAN lattice constants, Å": [2.886, 2.886, 13.119], "r²SCAN bulk modulus, GPa": 185, "supercell": "128 sites, at least 11.54 Å from their images", "formation energy, eV per atom": {"r²SCAN": -0.62, "PBEsol": -0.58, "RPBE": -0.56, "optB86b-vdW": -0.57}}, "sites": {"on the V site": {"solution energy, eV": {"against pure V": {"r²SCAN": 2.08, "PBEsol": 2.26, "RPBE": 2.08, "optB86b-vdW": 2.09}}, "agreement": "r²SCAN, PBEsol, RPBE and optB86b-vdW put it from 2.08 to 2.26 eV, a spread of 9% of r²SCAN's value.", "in r²SCAN": {"guest's nearest atoms' distances, Å": {"C": [2.15, 2.15, 2.15], "Al": [2.72, 2.72, 2.72]}, "guest's moment, μB": 0.0, "relaxation volume, Å³": 5.5, "those distances in the perfect crystal, Å": {"C": [2.01, 2.01, 2.01]}, "guest's distance from the site, Å": 0.12, "largest move of a host atom, Å": 0.08, "strain energy of the fixed cell, eV": 0.01, "atoms around the guest (x y z from it, Å)": "C -1.50 0.86 -1.28; C 0.00 -1.73 -1.28; C 1.50 0.87 -1.28; Al 0.00 1.72 2.10; Al 1.49 -0.86 2.10; Al -1.49 -0.86 2.10; V -1.43 -0.83 -2.36; V 0.00 1.65 -2.36; V 1.43 -0.83 -2.36; V 1.46 2.49 -0.14; V 2.89 0.02 -0.14; V -2.89 0.02 -0.14; V -1.43 -2.51 -0.14; V -1.46 2.49 -0.13; V 1.43 -2.51 -0.13"}}, "on the Al site": {"solution energy, eV": {"against pure Al": {"r²SCAN": 1.18, "PBEsol": 1.15, "RPBE": 1.09, "optB86b-vdW": 1.13}}, "agreement": "r²SCAN, PBEsol, RPBE and optB86b-vdW put it from 1.09 to 1.18 eV, a spread of 8% of r²SCAN's value.", "in r²SCAN": {"guest's nearest atoms' distances, Å": {"V": [2.76, 2.76, 2.76, 2.76, 2.76, 2.76], "Al": [2.88, 2.88, 2.88, 2.88, 2.89, 2.89]}, "guest's moment, μB": 0.0, "relaxation volume, Å³": 4.0, "those distances in the perfect crystal, Å": {"V": [2.72, 2.72, 2.72, 2.72, 2.72, 2.72], "Al": [2.89, 2.89, 2.89, 2.89, 2.89, 2.89]}, "guest's distance from the site, Å": 0.0, "largest move of a host atom, Å": 0.04, "strain energy of the fixed cell, eV": 0.01, "atoms around the guest (x y z from it, Å)": "V 1.46 0.84 -2.19; V 1.46 0.84 2.19; V -1.46 0.84 2.19; V 0.00 -1.69 2.19; V 0.00 -1.69 -2.19; V -1.46 0.84 -2.19; Al 1.45 2.49 0.00; Al 2.88 0.01 0.00; Al -1.45 2.49 0.00; Al 1.43 -2.50 0.00; Al -2.89 0.01 0.00; Al -1.43 -2.50 0.00"}}, "added, as an interstitial": {"solution energy, eV": {"r²SCAN": 4.68, "PBEsol": 4.64, "RPBE": 4.39, "optB86b-vdW": 4.43}, "agreement": "r²SCAN, PBEsol, RPBE and optB86b-vdW put it from 4.39 to 4.68 eV, a spread of 6% of r²SCAN's value.", "in r²SCAN": {"form": "The guest is on a site of Al, 0.0 Å from its centre. An atom of Al (3.3 Å from the guest) lies off the sites, 2.25 Å from an atom of Al.", "guest's nearest atoms' distances, Å": {"V": [2.73, 2.74, 2.77, 2.77, 2.77, 2.77], "Al": [2.88, 2.88, 2.95, 2.95, 2.99, 2.99, 3.29]}, "guest's moment, μB": 0.0, "relaxation volume, Å³": 19.5, "atoms around the guest (x y z from it, Å)": "V -1.47 0.85 2.15; V -1.47 0.85 -2.15; V 1.47 0.85 -2.18; V 1.47 0.85 2.19; V 0.00 -1.70 2.19; V -0.01 -1.70 -2.19; Al 2.88 -0.01 0.00; Al 1.45 -2.49 0.00; Al -1.38 -2.61 0.00; Al 1.57 2.50 0.00; Al -0.94 2.84 0.00; Al -2.93 -0.61 0.00; Al -2.85 1.65 0.00", "strain energy of the fixed cell, eV": 0.15}}}, "run_times": ["r²SCAN relaxation of the perfect supercell, in our DFT code (128 atoms): 65 s on 16 vCPUs (AMD EPYC).", "r²SCAN single points at the full cutoff, on the fine mesh with a search for lower electronic states, and on the coarse mesh, in our DFT code (128 atoms): 1,558 s on 16 vCPUs (AMD EPYC).", "single points in PBEsol, RPBE, optB86b-vdW, in our DFT code (128 atoms): 207 s on 8 vCPUs (AMD EPYC).", "relaxations of a reference crystal or molecule in each functional, in our DFT code, 10 runs (1 to 8 atoms): 4 to 51 s each on 8 vCPUs (AMD EPYC, Intel Xeon).", "a search for single sites' forms with the learned potential PET-OMat-S 1.0, which only proposes structures, 2 runs (128 atoms): 46 to 63 s each on 4 vCPUs (AMD EPYC).", "r²SCAN relaxations of one site, in our DFT code, 2 runs (128 atoms): 82 to 103 s each on 8 vCPUs (AMD EPYC 9755).", "r²SCAN single points at the full cutoff, on the fine mesh with a search for lower electronic states, and on the coarse mesh, in our DFT code, 8 runs (128 to 129 atoms): 34 to 62 s each on one H100.", "single points in PBEsol, RPBE, optB86b-vdW, in our DFT code, 3 runs (128 to 129 atoms): 12 to 71 s each on one H100.", "a search for forms and paths with the learned potential PET-OMat-S 1.0, which only proposes structures (129 atoms): 2,371 s on 8 vCPUs (AMD EPYC).", "a stretch of the search for the lowest path, which is many r²SCAN relaxations and elastic bands, in our DFT code (129 atoms): 463 s on one H100."]}